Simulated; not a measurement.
{"formula": "Ba7Nb(BO3)6", "space_group": "R-3", "property": "surface energy and band edges", "of": {"face": "(0 2 -2 1)", "terminations": ["half a plane of O, with 2 Ba at 0.28 Å beneath it as cut", "half a plane of O, with 2 O at 0.12 Å and B at 0.36 Å beneath it as cut"]}, "method": {"name": "r²SCAN on a slab", "program": "dft"}, "notes": ["The cut leaves half of one plane on each side, and a face that ends in a whole plane can have very different values.", "The cut breaks 18.4 Ba–O (2.62 to 3.15 Å), 1.0 B–O (1.42 Å) and 1.0 Nb–O (2.07 Å) bonds per nm², for the two new faces together.", "The slab's two sides differ, so its energy and stress are their means, and any pair of numbers is in the order of the terminations.", "The slab is bare and stoichiometric. A learned potential (PET-OMat) chose its cut.", "The remaining notes are on the crystal's structure and ground state.", "r²SCAN can choose the wrong magnetic order, or give one to a crystal that really has none."], "caution": "Some of these results are doubtful; see the notes after them.", "values": {"mean_surface_energy_J_per_m2": null, "ionisation_energy_eV": null, "electron_affinity_eV": null}, "structure": {"cell": {"a": 13.136, "c": 9.599}, "sites": [["Ba", "3a", 0, 0, 0], ["Ba", "18f", 0.0384, 0.4677, 0.3057], ["Nb", "3b", 0, 0, 0.5], ["B", "18f", 0.0582, 0.1936, 0.2513], ["O", "18f", -0.0043, 0.7468, 0.7949], ["O", "18f", 0.0377, 0.1502, 0.3899], ["O", "18f", 0.0417, 0.8656, 0.1717]], "relaxed_in": "r²SCAN", "starting_structure": "a guess, made by putting other elements into another crystal's structure, and relaxing or resizing it with learned potentials", "slab": {"atoms": 160, "thickness_A": 24.5, "surface_cell": {"a": 9.92, "b": 9.92, "gamma": 97.1}}}, "ground_state": {"method": "r²SCAN", "program": "dft", "energy_above_hull_meV_per_atom": 9, "magnetic_order": "ferromagnetic", "kind_of_order_is_decided_in_this_method": false}, "notes_on_the_results": {"notes": ["As cut, the slab has an electric field inside, from a polar cut or from charge that passes between its sides, and it wasn't relaxed. Another termination of this face needn't have one. Such a field tilts a slab's levels, and makes its energy depend on its thickness. So its figures are unreliable, and none is given as a value.", "The remaining notes are on the crystal's structure and ground state.", "The magnetic order is undecided, since the lowest states are too close to rank with confidence. The spins lie 8.2 Å or more apart and hardly couple, so they would be paramagnetic at all but the lowest temperatures.", "Without a U, the gap in r²SCAN of a compound with moments on an open d shell can be several times too narrow."], "on_the_method": {"known_error": "None applies, since it gives no value."}}, "run_times": {"this_property": ["The learned potential PET-OMat, first guess at the structure, which DFT may not use (32 atoms): 17 s on 4 vCPUs (Intel Xeon).", "The learned potential PET-OMat, screening and relaxations of candidate slabs, 7 runs: from 11 s (at most 96 atoms) to 16 min (at most 200 atoms, 8 faces) on 16 vCPUs (AMD EPYC), summing to 44 min.", "r²SCAN single point, 18 runs (spin-polarised): from 15 s (32 atoms, 81 k-points) to 14 min (96 atoms, 49 k-points, cell with vacuum) on 16 vCPUs, summing to 73 min.", "r²SCAN single point, 2 runs (160 atoms, 36 k-points, spin-polarised, cell with vacuum): 18 to 21 min each on 32 vCPUs (Intel Xeon).", "r²SCAN relaxation in a fixed cell, 7 runs (spin-polarised, cell with vacuum): from 5.3 min (160 atoms, 6 k-points, 10 steps) to 8.4 min (192 atoms, 6 k-points, 8 steps) on 16 vCPUs (AMD EPYC), summing to 46 min.", "r²SCAN single point with band energies, 4 runs (spin-polarised): from 8 s (32 atoms, 3×3×3 k-mesh, bands at 1 k-point) to 19 min (192 atoms, 6 k-points, bands at 14 k-points, cell with vacuum) on 16 vCPUs, summing to 26 min.", "HSE06 single point with band energies (32 atoms, 3×3×3 k-mesh, bands at 3 k-points, spin-polarised): 91 s on 16 vCPUs (AMD EPYC).", "HSE06 single point, 2 runs (4 k-points, spin-polarised, cell with vacuum): 13 min (96 atoms) and 25 min (128 atoms) on 16 vCPUs (AMD EPYC).", "Together these used 82 vCPU-hours.", "These runs were for 6 cuts of its faces together."]}}